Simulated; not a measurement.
{"series": "Pairs of C on a site of N with a defect on a site of Si in β-Si3N4, at the charge +1", "what_changes": "the partner", "about": "These values are gathered from the members' own records, and the series may have further members that aren't given here. A pair of members is compared in the methods that have both. The methods disagree on it if two put it in opposite orders, each by more than any stated margin, and it's otherwise too close to tell if one is within that margin. Signs are counted likewise. A percentage is null where the mean size is within the margin. Agreement between methods doesn't show that they're right.", "quantities": [{"quantity": "the relaxation volume with the Fermi level tied to the conduction band's edge, in Å³", "methods_and_checks": ["Plane-wave PAW DFT, from supercells' stresses, with each method on its own lattice. Against measurements, and as a share of their mean size, HSE06 missed the volumes of 12 dopants in Si, Ge, GaAs and diamond by 20% on average, the pressure shifts of 16 levels in Si, Ge, GaAs and InP by 19%, and the traceless dipoles of 6 defects in Si and diamond by 26%, with every clear sign right. Most of those levels' shifts are largely the band's own. No other host was checked, and so no oxide or nitride."], "members": [{"member": "Al on a site of Si", "HSE06": 8.0, "DD-r²SCAN": 8.1, "r²SCAN": 8.1}, {"member": "B on a site of Si", "HSE06": -0.2, "DD-r²SCAN": 0.0, "r²SCAN": 0.0}, {"member": "Ge on a site of Si", "HSE06": 7.2, "DD-r²SCAN": 7.2, "r²SCAN": 7.6}, {"member": "P on a site of Si", "HSE06": 3.1, "DD-r²SCAN": 3.2, "r²SCAN": 3.2}], "agreement": {"margin": 0.7, "all methods": {"on_each_member's_sign": {"agree": 3, "disagree": 0, "too_close_to_tell": 1}, "on_each_pair's_order": {"agree": 5, "disagree": 0, "too_close_to_tell": 1}}, "DD-r²SCAN against HSE06": {"on_each_member's_sign": {"agree": 3, "disagree": 0, "too_close_to_tell": 1}, "on_each_pair's_order": {"agree": 6, "disagree": 0}, "mean_difference": 0.1, "mean_absolute_difference_as_percent_of_the_mean_size": 2.2, "mean_absolute_difference_in_changes_between_members_as_percent_of_their_mean_size": 2.1}, "r²SCAN against HSE06": {"on_each_member's_sign": {"agree": 3, "disagree": 0, "too_close_to_tell": 1}, "on_each_pair's_order": {"agree": 5, "disagree": 0, "too_close_to_tell": 1}, "mean_difference": 0.2, "mean_absolute_difference_as_percent_of_the_mean_size": 4.3, "mean_absolute_difference_in_changes_between_members_as_percent_of_their_mean_size": 3.5}}}]}